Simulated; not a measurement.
{"material": "amorphous Ge₁₈Si₁₆Te₄₆.₉Se₁₉.₁", "family": "chalcogenide glasses", "design": {"Ge": 18, "As": 0, "Sb": 0, "Si": 16, "Ga": 0, "chalcogens": {"Te": 71, "Se": 29}}, "nominal_atomic_percent": {"Ge": 18, "Si": 16, "Te": 46.86, "Se": 19.14}, "method": "One small cell of this glass, which a learned potential quenched from the melt. r²SCAN-D3 in the DFT code relaxed the atoms without spin, in a cell whose volume the potential had set, and HSE06 was run on the result. A gap lies between a cell's highest filled and lowest empty levels at Γ. The gap without tail states leaves about four orbitals per hundred atoms out of each band. The formation energy is from the elements' crystals, with no correction. The quench is many orders of magnitude faster than any real melt's, and the glass has no hydrogen or pores, so a deposited film may be denser or lighter. This composition may crystallise or unmix when it is really melted. In tests r²SCAN-D3 lowered the potential's resting cells by 20 to 75 meV/atom, so the potential's structures are approximate.", "check_against_measurements": "None of these values has been checked against measurements.", "atoms_in_the_cell": {"Ge": 14, "Se": 15, "Si": 13, "Te": 37}, "shows_crystalline_order": false, "formation_energy_ev_per_atom": -0.061, "r2scan_gap_ev": 0.725, "r2scan_gap_without_tail_states_ev": 1.155, "hse06_gap_ev": 1.087, "hse06_gap_without_tail_states_ev": 1.574, "relaxation": {"converged": true, "steps": 18, "energy_change_ev": -1.557, "largest_force_left_ev_per_angstrom": 0.038}, "structure_from_the_learned_potential": {"cubic_cell_side_angstrom": 13.95, "positions_angstrom": {"Ge": [[4.231, 10.588, 2.851], [7.63, 2.667, 2.996], [1.776, 7.347, 12.624], [0.556, 0.1, 5.565], [2.699, 12.563, 2.842], [12.295, 6.181, 0.865], [4.252, 13.54, 9.346], [6.341, 8.236, 5.635], [1.375, 11.851, 8.572], [3.904, 1.986, 3.343], [0.278, 11.353, 12.469], [5.536, 2.832, 6.27], [9.133, 4.945, 1.678], [7.05, 6.434, 7.417]], "Se": [[7.565, 1.294, 0.899], [9.153, 6.941, 8.488], [10.485, 9.803, 10.073], [13.225, 7.597, 2.616], [11.334, 13.364, 9.264], [2.871, 13.748, 4.971], [4.909, 2.494, 12.424], [11.801, 4.755, 7.706], [7.434, 8.239, 11.621], [10.347, 6.555, 4.846], [7.877, 13.775, 7.722], [10.097, 7.344, 1.032], [4.066, 9.085, 10.196], [1.7, 3.78, 0.265], [2.229, 4.336, 10.792]], "Si": [[9.856, 0.849, 8.285], [12.556, 2.997, 6.473], [2.008, 8.099, 10.302], [0.482, 4.059, 12.28], [7.868, 9.798, 2.982], [11.02, 7.907, 3.12], [5.413, 7.381, 10.94], [8.483, 8.761, 9.647], [9.874, 11.987, 10.392], [12.361, 5.975, 5.844], [3.42, 4.205, 12.75], [7.723, 12.308, 9.476], [6.417, 3.05, 0.091]], "Te": [[13.463, 4.183, 4.441], [13.171, 2.002, 11.55], [4.502, 6.49, 13.246], [1.827, 13.759, 10.351], [8.008, 4.768, 13.154], [4.852, 2.064, 8.662], [11.533, 3.709, 1.334], [2.895, 8.413, 3.352], [13.08, 6.267, 12.24], [10.291, 12.693, 12.799], [1.616, 9.56, 0.07], [5.444, 5.489, 9.313], [6.145, 0.9, 4.541], [5.037, 10.264, 0.392], [6.265, 11.035, 4.541], [11.845, 10.577, 13.495], [7.713, 4.261, 6.117], [0.175, 12.138, 2.311], [9.235, 2.878, 9.627], [7.034, 10.205, 8.228], [5.363, 4.124, 2.134], [13.67, 11.821, 6.542], [0.219, 9.879, 10.035], [10.706, 1.368, 5.945], [3.502, 4.033, 5.277], [3.744, 7.978, 5.898], [10.578, 2.829, 12.103], [3.631, 0.272, 1.152], [7.678, 10.875, 0.718], [10.273, 10.227, 3.711], [0.552, 1.847, 7.518], [13.354, 0.655, 3.277], [7.003, 7.434, 3.148], [3.81, 11.627, 7.604], [13.822, 7.908, 6.538], [1.341, 6.456, 8.443], [5.983, 12.848, 11.196]]}}, "structure_relaxed_by_dft": {"cubic_cell_side_angstrom": 13.95, "positions_angstrom": {"Ge": [[4.281, 10.722, 2.814], [7.82, 3.074, 3.277], [1.61, 7.3, 13.003], [0.4, 13.884, 5.695], [2.773, 12.696, 3.171], [12.118, 5.99, 0.574], [4.334, 13.371, 9.053], [6.729, 8.187, 5.222], [1.523, 11.552, 8.432], [4.264, 2.18, 3.37], [0.375, 11.503, 12.462], [5.372, 2.918, 6.411], [9.084, 4.723, 1.43], [6.594, 6.571, 7.825]], "Se": [[7.748, 1.613, 1.155], [8.938, 6.912, 8.654], [10.36, 9.759, 10.336], [13.209, 7.407, 2.234], [11.3, 13.219, 8.982], [2.752, 13.764, 5.304], [4.804, 2.56, 12.748], [11.687, 4.81, 7.567], [7.249, 8.489, 11.749], [10.472, 6.739, 4.842], [7.819, 13.844, 7.706], [9.962, 7.09, 0.98], [4.038, 8.819, 10.2], [1.512, 3.94, 0.31], [2.226, 4.229, 10.888]], "Si": [[9.855, 0.834, 8.15], [12.387, 3.002, 6.333], [1.938, 7.934, 10.557], [0.353, 4.048, 12.239], [7.979, 9.968, 2.493], [11.061, 7.845, 2.94], [5.377, 7.261, 11.174], [8.378, 8.778, 9.746], [9.921, 12.017, 10.395], [12.469, 6.011, 5.788], [3.344, 4.323, 12.891], [7.749, 12.341, 9.456], [6.504, 3.232, 0.208]], "Te": [[13.48, 4.185, 4.383], [13.18, 1.92, 11.586], [4.366, 6.617, 13.477], [1.937, 13.556, 10.055], [7.978, 4.806, 12.922], [4.681, 2.046, 8.746], [11.511, 3.545, 1.194], [2.92, 8.578, 3.391], [12.796, 6.141, 11.991], [10.745, 12.766, 12.687], [1.839, 9.797, 0.03], [5.736, 5.123, 9.971], [6.139, 0.997, 4.776], [4.911, 10.765, 0.248], [6.443, 10.907, 4.356], [12.09, 10.475, 13.487], [7.455, 4.458, 6.384], [0.376, 11.965, 2.396], [9.55, 2.94, 9.465], [7.32, 10.294, 8.052], [5.488, 4.31, 2.312], [13.673, 11.536, 6.547], [0.308, 9.874, 10.143], [10.442, 1.47, 5.749], [3.156, 3.682, 5.207], [4.132, 7.892, 5.775], [10.568, 2.699, 12.07], [3.449, 0.616, 1.492], [7.677, 11.413, 0.522], [10.395, 10.268, 3.272], [0.125, 1.692, 7.626], [13.242, 0.355, 3.37], [7.059, 7.647, 2.484], [3.992, 11.146, 7.641], [0.081, 7.827, 6.621], [1.195, 6.26, 8.689], [5.942, 12.871, 11.087]]}}, "run_times": ["a learned potential's quench at 0.5 K/ps in LAMMPS, 4 melts to a run, 4 runs (399 to 401 atoms): 6,226 to 6,344 s each on 4 vCPUs (AMD EPYC).", "a learned potential's quench of 6 small cells in LAMMPS (79 atoms): 314 s on 4 vCPUs (AMD EPYC).", "r²SCAN-D3 relaxation, 6 runs (78 to 82 atoms): 174 to 455 s each on 16 vCPUs (AMD EPYC).", "r²SCAN-D3 single point, 6 runs (78 to 82 atoms): 12 to 15 s each on 16 vCPUs (AMD EPYC).", "HSE06 single point, 6 runs (78 to 82 atoms): 39 to 104 s each on 16 vCPUs (AMD EPYC, Intel Xeon)."]}